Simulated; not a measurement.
{"formula": "GePTe", "space_group": "Pnna", "property": "effective masses", "method": {"name": "r²SCAN+rVV10 without spin–orbit coupling or phonons, as the bare bands' conductivity masses, averaged over each edge's carriers at 300 K", "program": "The DFT code and BoltzTraP2 26.3.1", "known_error": "In our tests against HSE06 with spin–orbit coupling, r²SCAN's mean masses were 8% off for the electrons of 12 semiconductors and 13% off for the holes of nine, which were mostly too light."}, "notes": ["The layers lie in the ab plane.", "A carrier's mass is the harmonic mean over directions.", "The distance to the next band is the least at one k-point, among the states within 0.1 eV of the edge.", "Spin–orbit coupling on its heavy atoms can change the masses markedly.", "Coordinates of k are in the reciprocal axes of the conventional cell.", "The remaining notes are on the crystal's structure and ground state.", "Without spin–orbit coupling, a narrow gap in r²SCAN+rVV10 of a compound of Sb, Te, Hg or Tl can be too wide as well as too narrow."], "caution": "The crystal's structure or ground state is in some doubt; see the notes after the results.", "structure": {"cell": {"a": 5.113, "b": 10.127, "c": 13.386}, "sites": [["Ge", "4c", 0.25, 0, 0.2173], ["Ge", "4d", 0.7279, 0.25, 0.25], ["P", "8e", 0.0811, 0.5685, 0.8321], ["Te", "8e", 0.068, 0.6801, 0.3981]], "relaxed_in": "r²SCAN+rVV10", "starting_structure": "a guess, made by putting other elements into a known structure and scaling its cell"}, "values": {"electron_mass_mₑ": 0.68, "electron_masses_by_direction_mₑ": {"along c": 0.48, "along a": 0.54, "along b": 2.0}, "electron_mass_within_layers_mₑ": 0.85, "electron_density_of_states_mass_mₑ": 0.91, "effective_density_of_conduction_states_at_300_K_per_cm3": 2.2e+19, "conduction_bottom_at": "Γ", "distance_to_the_next_conduction_band_eV": 0.15, "hole_mass_mₑ": 1.4, "hole_masses_by_direction_mₑ": {"along a": 0.99, "along b": 1.5, "along c": 2.2}, "hole_mass_within_layers_mₑ": 1.2, "hole_density_of_states_mass_mₑ": 2.2, "effective_density_of_valence_states_at_300_K_per_cm3": 8.4e+19, "valence_top_at": "zone-boundary point k = (0.5, 0, 0.5)", "distance_to_the_next_valence_band_eV": 0.0}, "ground_state": {"method": "r²SCAN+rVV10", "program": "dft", "energy_above_hull_meV_per_atom": 45, "magnetic_order": "none"}, "notes_on_the_results": {"notes": ["The remaining notes are on the crystal's structure and ground state.", "The crystal's relaxation moved far from the starting structure."]}, "run_times": {"this_property": ["r²SCAN+rVV10 single point with band energies, 6 runs (24 atoms, 16 k-points): from 12 s (bands at 22 k-points) to 82 s (bands at 320 k-points) on 16 vCPUs (AMD EPYC), summing to 5.1 min.", "r²SCAN+rVV10 single point with band energies (24 atoms, 16 k-points, bands at 1 k-point): 21 s on 4 vCPUs (AMD EPYC).", "BoltzTraP2, band interpolation and Boltzmann transport (24 atoms, 6 bands, 541 irreducible k-points): 7 s on 4 vCPUs (AMD EPYC).", "Together these used 83 vCPU-minutes."]}}